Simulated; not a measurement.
{"material": "Im-3m Mo(110) on Cmcm SnSe(010)", "family": "metals on semiconductors and insulators", "design": {"substrate": "SnSe Cmcm", "film": "Mo", "fit": 1}, "method": "One abrupt interface between two stoichiometric slabs in vacuum, at 0 K, with the film strained to the substrate. Indices are on the axes of each space group's standard setting. Each crystal was relaxed beforehand in r²SCAN+rVV10 in VASP. The learned potential PET-MAD ranked its faces and endings, and with D3 chose the arrangement, and but for magnetic metals and some other magnets set the film's thinning and inner displacements and each slab's far face, which DFT holds as they are. r²SCAN+rVV10 in our DFT code (PAW, 480 eV, dipole correction) relaxed up to 6 Å on each side of the interface, and the same atoms of each slab alone, for up to three pairs of endings. The values are those of the pair with the highest work of separation less the cost of its two cuts, which is the potential's less what the bare slabs gain in DFT. Band edges are those of the unstrained bulk crystals in HSE06, plus any spin–orbit shift from r²SCAN in VASP, lined up by the atoms' potentials in each slab's middle, and followed to the interface along any field there.", "check_against_measurements": {"summary": "The barriers were compared with published measurements on 249 pairs, whatever face was measured and with a pair's two barriers related by its measured gap, and were 0.45 eV off for electrons and 0.53 for holes (root mean square), with the largest misses on wide gaps. Their differences between two substrates under one metal beat predicting none, though for electrons only narrowly without the gaps of over 5 eV, but those between two metals on one substrate didn't: they were 0.44 eV off against 0.38, though 70% of those measured at 0.2 eV or more had the right sign. The works were compared with those of 62 pairs, mostly from liquid drops on ceramics or glass and then raised by 28% (the median by which the solid metals' calculated surface energies exceed their liquids' measured surface tensions), and were 0.76 J/m² too high on average, most of all on nitrides, SiC and diamond, and their differences were worse than predicting none (1.04 against 0.54 J/m²). The dipole is unchecked. Where two metals' barriers were calculated to differ by 0.65 eV or more, the measured difference was typically a third of that, so a ranking of metals is the calculation's, and may not hold in real contacts. The 25 electron barriers that were calculated at 0.6 eV or less, with 1.5 eV or more for holes, were 0.5 eV too low on average. About a fifth of the library was added after this comparison: most of its magnets, ordered alloys and semimetals, every crystal of over 24 atoms, and those with Pr, Nd or a noble gas. Eleven electron barriers with those metals, seven of them Cr's, were then 0.77 eV off, or 0.43 without Cr on BN, which was 2.2 eV too low. Three more were stopped unfinished.", "properties": {"electron barrier": {"bar": "missed, with an error in a change of substrate of 0.63 eV, against a bar of 0.40 and 1.31 for predicting no change", "least_change_taken_as_resolved": "0.65 eV"}, "hole barrier": {"bar": "missed, with an error in a change of substrate of 0.80 eV, against a bar of 0.40 and 1.71 for predicting no change", "least_change_taken_as_resolved": "0.8 eV"}}, "failed": {"a barrier's change between two metals on one substrate": "an error of 0.44 eV, against a bar of 0.40 and 0.38 for predicting no change", "work of separation": "an error in a change of 1.04 J/m², against a bar of 0.45 and 0.54 for predicting no change"}}, "warnings": ["Nothing tests whether the two crystals would react, or whether this interface could be grown. Other faces, endings or oxygen contents can give very different values."], "caution": "Some of these results are doubtful; see the notes after them.", "substrate": {"formula": "SnSe", "space_group": "Cmcm", "lattice_lengths_A": [4.255, 11.738, 4.228], "face": "(010)", "cells_in_the_ending": 1, "outer_planes_before_relaxing": "SnSe, SnSe at 2.8 Å", "hse06_gap_eV": 0.49, "r2scan_rvv10_gap_without_spin_orbit_coupling_eV": 0.32, "spin_orbit_coupling_included": true, "bare_ionisation_energy_eV": 4.45, "bare_electron_affinity_eV": 3.96}, "film": {"formula": "Mo", "space_group": "Im-3m", "lattice_lengths_A": [3.149, 3.149, 3.149], "face": "(110)", "cells_in_the_ending": 1, "outer_planes_before_relaxing": "Mo, Mo at 2.2 Å", "note": "The lattice lengths are the unstrained crystal's, and the bare levels the strained film's.", "bare_work_function_eV": 4.73}, "fit": "8 cells of Mo(110) on 3 of SnSe(010), with [001] along [101], in 54.0 Å² and 96 atoms; the film is strained by +1.1% and −4.8% in the plane and +1.2% along its normal", "values": {"electron_barrier_eV": 0.45, "hole_barrier_eV": 0.04, "work_of_separation_J_per_m2": 2.39, "shortest_distance_across_A": 2.54, "interface_dipole_eV": 0.32}, "standard_errors": {}, "definitions": {"electron_barrier_eV": "The substrate's conduction edge less the Fermi level.", "hole_barrier_eV": "The Fermi level less the substrate's valence edge.", "work_of_separation_J_per_m2": "The energy to part the interface into two relaxed slabs, with the film still strained.", "shortest_distance_across_A": "The shortest distance between an atom of the substrate and one of the film.", "interface_dipole_eV": "How far joining raises the film's levels against the substrate's, from where a common vacuum level puts them."}, "search": ["the learned potential PET-MAD, with D3's dispersion, relaxed 32 placings, and has a work of separation of 2.50 J/m² for this one", "SnSe ends, before relaxing and in one cell of its face, in SnSe, SnSe at 2.8 Å"], "other_endings": [], "bonding": "shortest distance across 2.54 Å (Mo–Se, the film's atom first); contacts within 1.17 times their covalent radii and 0.7 Å of both atoms' shortest: Mo–Se 18.5 per nm² at 2.54–3.06 Å, Mo–Sn 18.5 per nm² at 2.82–3.15 Å", "structure": {"cell_A": [[4.228, 4.255, 0.0], [-8.457, 4.255, 0.0], [0.0, 0.0, 48.0]], "symbols": "Sn Se Se Sn Sn Se Se Sn Sn Se Se Sn Sn Se Se Sn Sn Se Se Sn Sn Se Se Sn Sn Se Se Sn Sn Se Se Sn Sn Se Se Sn Sn Se Se Sn Sn Se Se Sn Sn Se Se Sn Mo Mo Mo Mo Mo Mo Mo Mo Mo Mo Mo Mo Mo Mo Mo Mo Mo Mo Mo Mo Mo Mo Mo Mo Mo Mo Mo Mo Mo Mo Mo Mo Mo Mo Mo Mo Mo Mo Mo Mo Mo Mo Mo Mo Mo Mo Mo Mo", "substrate_atoms": 48, "positions_from_the_learned_potential_A": [[-3.31, 4.09, 6.78], [-1.04, 6.31, 7.02], [-3.16, 4.18, 9.48], [-1.21, 6.19, 9.73], [-3.17, 6.38, 12.71], [-1.06, 4.26, 12.96], [-3.17, 6.38, 15.42], [-1.06, 4.26, 15.67], [-3.17, 4.26, 18.58], [-1.06, 6.38, 18.83], [-3.17, 4.26, 21.29], [-1.06, 6.38, 21.54], [-7.45, 4.27, 24.58], [-5.02, 6.42, 24.59], [-5.95, 6.27, 28.05], [-2.66, 5.02, 27.76], [-7.54, 4.09, 6.78], [-5.26, 6.31, 7.02], [-7.38, 4.18, 9.48], [-5.44, 6.19, 9.73], [1.06, 2.13, 12.71], [-5.29, 4.26, 12.96], [1.06, 2.13, 15.42], [-5.29, 4.26, 15.67], [-7.4, 4.26, 18.58], [-5.29, 6.38, 18.83], [-7.4, 4.26, 21.29], [-5.29, 6.38, 21.54], [0.93, 4.19, 24.62], [-0.84, 2.05, 24.58], [-1.5, 1.7, 28.06], [-3.59, 8.11, 27.61], [0.92, 4.09, 6.78], [-1.04, 2.06, 7.02], [1.07, 4.18, 9.48], [-1.21, 1.94, 9.73], [-3.17, 2.13, 12.71], [3.17, 4.26, 12.96], [-3.17, 2.13, 15.42], [3.17, 4.26, 15.67], [1.06, 4.26, 18.58], [-1.06, 2.13, 18.83], [1.06, 4.26, 21.29], [-1.06, 2.13, 21.54], [-3.1, 4.46, 24.74], [-0.97, 6.17, 24.59], [-4.87, 3.08, 28.12], [0.39, 4.09, 27.65], [-2.09, 2.38, 41.22], [-1.03, 3.44, 39.07], [-2.09, 2.38, 36.82], [-1.02, 3.44, 34.57], [-2.08, 2.37, 32.33], [-1.07, 3.47, 29.98], [2.67, 3.97, 41.22], [-0.5, 0.78, 39.07], [2.67, 3.97, 36.82], [-0.5, 0.78, 34.58], [2.68, 3.97, 32.3], [-0.44, 0.74, 30.16], [-4.73, 2.91, 41.22], [-3.67, 3.97, 39.07], [-4.73, 2.91, 36.82], [-3.67, 3.97, 34.58], [-4.73, 2.91, 32.34], [-3.66, 3.98, 30.19], [0.03, 4.5, 41.22], [1.09, 5.57, 39.07], [0.03, 4.5, 36.82], [1.09, 5.56, 34.57], [0.01, 4.51, 32.34], [1.11, 5.58, 30.07], [0.56, 1.85, 41.22], [1.62, 2.91, 39.07], [0.56, 1.84, 36.82], [1.62, 2.91, 34.58], [0.56, 1.85, 32.3], [1.56, 2.97, 30.18], [-3.14, 7.7, 41.22], [-6.31, 4.5, 39.07], [-3.14, 7.69, 36.82], [-6.32, 4.51, 34.57], [-3.13, 7.68, 32.32], [-6.28, 4.52, 29.99], [-2.61, 5.04, 41.22], [-1.56, 6.1, 39.07], [-2.61, 5.03, 36.82], [-1.56, 6.1, 34.59], [-2.61, 5.04, 32.35], [-1.54, 6.09, 30.16], [-5.26, 5.57, 41.22], [-4.2, 6.63, 39.07], [-5.26, 5.57, 36.82], [-4.2, 6.64, 34.57], [-5.26, 5.57, 32.31], [-4.17, 6.6, 29.99]], "relaxed_positions_A": [[-3.31, 4.09, 6.78], [-1.04, 6.31, 7.02], [-3.16, 4.18, 9.48], [-1.21, 6.19, 9.73], [-3.17, 6.38, 12.71], [-1.06, 4.26, 12.96], [-3.17, 6.38, 15.42], [-1.06, 4.26, 15.67], [-3.17, 4.26, 18.58], [-1.06, 6.38, 18.83], [-3.17, 4.26, 21.29], [-1.06, 6.38, 21.54], [-7.4, 4.3, 24.58], [-4.97, 6.46, 24.55], [-5.97, 6.26, 28.06], [-2.66, 5.01, 27.82], [-7.54, 4.09, 6.78], [-5.26, 6.31, 7.02], [-7.38, 4.18, 9.48], [-5.44, 6.19, 9.73], [1.06, 2.13, 12.71], [-5.29, 4.26, 12.96], [1.06, 2.13, 15.42], [-5.29, 4.26, 15.67], [-7.4, 4.26, 18.58], [-5.29, 6.38, 18.83], [-7.4, 4.26, 21.29], [-5.29, 6.38, 21.54], [0.98, 4.21, 24.61], [-0.8, 2.08, 24.54], [-1.48, 1.69, 28.07], [-3.59, 8.06, 27.61], [0.92, 4.09, 6.78], [-1.04, 2.06, 7.02], [1.07, 4.18, 9.48], [-1.21, 1.94, 9.73], [-3.17, 2.13, 12.71], [3.17, 4.26, 12.96], [-3.17, 2.13, 15.42], [3.17, 4.26, 15.67], [1.06, 4.26, 18.58], [-1.06, 2.13, 18.83], [1.06, 4.26, 21.29], [-1.06, 2.13, 21.54], [-3.05, 4.49, 24.78], [-0.93, 6.19, 24.52], [-4.83, 3.0, 28.16], [0.38, 4.08, 27.63], [-2.1, 2.38, 41.26], [-1.04, 3.44, 39.11], [-2.1, 2.38, 36.86], [-1.04, 3.43, 34.6], [-2.1, 2.38, 32.34], [-1.07, 3.44, 30.04], [2.66, 3.97, 41.26], [-0.51, 0.78, 39.11], [2.66, 3.97, 36.86], [-0.51, 0.78, 34.61], [2.66, 3.97, 32.34], [-0.44, 0.72, 30.19], [-4.74, 2.91, 41.26], [-3.69, 3.97, 39.11], [-4.74, 2.91, 36.86], [-3.68, 3.98, 34.62], [-4.75, 2.91, 32.39], [-3.69, 3.97, 30.23], [0.01, 4.51, 41.26], [1.07, 5.57, 39.11], [0.01, 4.5, 36.86], [1.08, 5.57, 34.6], [-0.0, 4.52, 32.38], [1.11, 5.58, 30.07], [0.54, 1.85, 41.26], [1.6, 2.91, 39.11], [0.54, 1.84, 36.86], [1.6, 2.91, 34.61], [0.55, 1.84, 32.33], [1.53, 2.99, 30.2], [-3.16, 7.7, 41.26], [-6.33, 4.51, 39.11], [-3.16, 7.7, 36.86], [-6.33, 4.51, 34.6], [-3.14, 7.68, 32.37], [-6.31, 4.53, 30.02], [-2.63, 5.04, 41.26], [-1.57, 6.1, 39.11], [-2.63, 5.04, 36.86], [-1.57, 6.1, 34.63], [-2.63, 5.03, 32.42], [-1.56, 6.1, 30.23], [-5.27, 5.57, 41.26], [-4.21, 6.63, 39.11], [-5.27, 5.57, 36.86], [-4.22, 6.63, 34.6], [-5.27, 5.56, 32.34], [-4.21, 6.61, 30.04]], "largest_force_eV_per_A": 0.048}, "notes_on_the_results": {"known_limit": "The crystals have begun to react or mix, which the values include, where atoms have lost at least half of their shortest bonds to their own crystal and are bonded to the other: 1 Sn of SnSe (from Se to Mo). Against measurements of liquid metals on crystals with a gap, this method's works of separation did worse than predicting no change. They are those of ideal, clean faces, and can be many times the measured ones, above all on diamond, SiC and nitrides. Our DFT code often warns that a k-mesh, which is shifted off Γ, lacks the crystal's symmetry. For 107 bulk crystals with that warning, the HSE06 gaps were within 0.1 eV of VASP's. Its effect on the slabs is untested. ", "warnings": ["The joined cell has rearranged, moving an atom of Se in SnSe by 2.9 Å, and another search could end elsewhere."]}, "run_times": ["structure search with the learned potential PET-MAD and D3 (96 atoms): 167 s on 16 vCPUs (AMD EPYC).", "r²SCAN+rVV10 potentials and edges of a bulk crystal in our DFT code (4 atoms): 6 s on 16 vCPUs (AMD EPYC).", "HSE06 band edges of a bulk crystal in our DFT code (4 atoms): 9 s on 16 vCPUs (AMD EPYC).", "r²SCAN+rVV10 relaxation of a slab in our DFT code, 3 runs (48 to 96 atoms): 39 to 512 s each on 16 vCPUs (AMD EPYC, Intel Xeon).", "r²SCAN+rVV10 single point of a slab in our DFT code, 3 runs (48 to 96 atoms): 50 to 283 s each on 16 vCPUs (AMD EPYC, Intel Xeon)."]}